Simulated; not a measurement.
{"material": "Pm-3m MgPd(110) on Pnma LaGaO₃(001)", "family": "metals on semiconductors and insulators", "design": {"substrate": "LaGaO3", "film": "MgPd", "fit": 1}, "method": "One abrupt interface between two stoichiometric slabs in vacuum, at 0 K, with the film strained to the substrate. Indices are on the axes of each space group's standard setting. Each crystal was relaxed beforehand in r²SCAN+rVV10 in VASP. The learned potential PET-MAD ranked its faces and endings, and with D3 chose the arrangement, and but for magnetic metals and some other magnets set the film's thinning and inner displacements and each slab's far face, which DFT holds as they are. r²SCAN+rVV10 in our DFT code (PAW, 480 eV, dipole correction) relaxed up to 6 Å on each side of the interface, and the same atoms of each slab alone, for up to three pairs of endings. The values are those of the pair with the highest work of separation less the cost of its two cuts, which is the potential's less what the bare slabs gain in DFT. Band edges are those of the unstrained bulk crystals in HSE06, plus any spin–orbit shift from r²SCAN in VASP, lined up by the atoms' potentials in each slab's middle, and followed to the interface along any field there.", "check_against_measurements": {"summary": "The barriers were compared with published measurements on 249 pairs, whatever face was measured and with a pair's two barriers related by its measured gap, and were 0.45 eV off for electrons and 0.53 for holes (root mean square), with the largest misses on wide gaps. Their differences between two substrates under one metal beat predicting none, though for electrons only narrowly without the gaps of over 5 eV, but those between two metals on one substrate didn't: they were 0.44 eV off against 0.38, though 70% of those measured at 0.2 eV or more had the right sign. The works were compared with those of 62 pairs, mostly from liquid drops on ceramics or glass and then raised by 28% (the median by which the solid metals' calculated surface energies exceed their liquids' measured surface tensions), and were 0.76 J/m² too high on average, most of all on nitrides, SiC and diamond, and their differences were worse than predicting none (1.04 against 0.54 J/m²). The dipole is unchecked. Where two metals' barriers were calculated to differ by 0.65 eV or more, the measured difference was typically a third of that, so a ranking of metals is the calculation's, and may not hold in real contacts. The 25 electron barriers that were calculated at 0.6 eV or less, with 1.5 eV or more for holes, were 0.5 eV too low on average. About a fifth of the library was added after this comparison: most of its magnets, ordered alloys and semimetals, every crystal of over 24 atoms, and those with Pr, Nd or a noble gas. Eleven electron barriers with those metals, seven of them Cr's, were then 0.77 eV off, or 0.43 without Cr on BN, which was 2.2 eV too low. Three more were stopped unfinished.", "properties": {"electron barrier": {"bar": "missed, with an error in a change of substrate of 0.63 eV, against a bar of 0.40 and 1.31 for predicting no change", "least_change_taken_as_resolved": "0.65 eV"}, "hole barrier": {"bar": "missed, with an error in a change of substrate of 0.80 eV, against a bar of 0.40 and 1.71 for predicting no change", "least_change_taken_as_resolved": "0.8 eV"}}, "failed": {"a barrier's change between two metals on one substrate": "an error of 0.44 eV, against a bar of 0.40 and 0.38 for predicting no change", "work of separation": "an error in a change of 1.04 J/m², against a bar of 0.45 and 0.54 for predicting no change"}}, "known_limit": "Against measurements of liquid metals on crystals with a gap, this method's works of separation did worse than predicting no change. They are those of ideal, clean faces, and can be many times the measured ones, above all on diamond, SiC and nitrides.", "warnings": ["Nothing tests how far the two crystals would react in time, or whether this interface could be grown. Other faces, endings or oxygen contents can give very different values."], "caution": "Some of these results are doubtful; see the notes after them.", "substrate": {"formula": "LaGaO3", "space_group": "Pnma", "lattice_lengths_A": [5.491, 7.771, 5.51], "face": "(001)", "cells_in_the_ending": 1, "outer_planes_before_relaxing": "O₂, O at 1.1 Å, La₂Ga₂ at 1.5 Å, O at 1.9 Å (the cut goes through a plane of O₄, and leaves it partly filled, with O₂)", "on_the_relaxed_bare_face": "each element's outermost atom lies at a depth of 0.0 Å for O, 0.9 Å for La and 1.0 Å for Ga", "hse06_gap_eV": 5.5, "r2scan_rvv10_gap_without_spin_orbit_coupling_eV": 4.46, "spin_orbit_coupling_included": true, "bare_ionisation_energy_eV": 7.63, "bare_electron_affinity_eV": 2.12}, "film": {"formula": "MgPd", "space_group": "Pm-3m", "lattice_lengths_A": [3.142, 3.142, 3.142], "face": "(110)", "cells_in_the_ending": 1, "outer_planes_before_relaxing": "MgPd, MgPd at 2.2 Å", "on_the_relaxed_bare_face": "each element's outermost atom lies at a depth of 0.0 Å for Mg and 0.3 Å for Pd", "note": "The lattice lengths are the unstrained crystal's, and the bare levels the strained film's.", "bare_work_function_eV": 4.14}, "fit": "3 cells of MgPd(110) on 1 of LaGaO₃(001), with [1-11] along [100], in 42.7 Å² and 106 atoms; the film is strained by +1.0% and +0.9% in the plane and −0.6% along its normal", "values": {"electron_barrier_eV": 2.11, "hole_barrier_eV": 3.39, "work_of_separation_J_per_m2": 1.67, "shortest_distance_across_A": 1.92, "interface_dipole_eV": -0.1}, "standard_errors": {}, "definitions": {"electron_barrier_eV": "The substrate's conduction edge less the Fermi level.", "hole_barrier_eV": "The Fermi level less the substrate's valence edge.", "work_of_separation_J_per_m2": "The energy to part the interface into two relaxed slabs, with the film still strained.", "shortest_distance_across_A": "The shortest distance between an atom of the substrate and one of the film.", "interface_dipole_eV": "How far joining raises the film's levels against the substrate's, from where a common vacuum level puts them."}, "search": ["the learned potential PET-MAD, with D3's dispersion, relaxed 30 placings of 2 pairs of endings, and has a work of separation of 1.85 J/m² for this one", "LaGaO₃ ends, before relaxing and in one cell of its face, in O₂, O at 1.1 Å, La₂Ga₂ at 1.5 Å, O at 1.9 Å (the cut goes through a plane of O₄, and leaves it partly filled, with O₂)", "MgPd ends, before relaxing and in one cell of its face, in MgPd, MgPd at 2.2 Å"], "other_endings": ["in the same DFT with LaGaO₃ ending in O₂, O at 0.9 Å, La₂Ga₂ at 1.2 Å, O at 1.6 Å (the cut goes through a plane of O₄, and leaves it partly filled, with O₂), which ranks 0.13 J/m² behind: electron barrier 1.72 eV, hole barrier 3.78 eV, dipole +0.44 eV and work of separation 1.53 J/m², with a bare ionisation energy of 7.47 eV for LaGaO₃ and Mg–O nearest across (its joined cell's furthest atom, of O, moved 0.53 Å)"], "bonding": "shortest distance across 1.92 Å (Mg–O, the film's atom first); contacts within 1.17 times their covalent radii and 0.7 Å of both atoms' shortest: Mg–O 7.0 per nm² at 1.92–2.03 Å, Pd–Ga 2.3 per nm² at 2.80 Å, Pd–La 4.7 per nm² at 3.12–3.80 Å", "structure": {"cell_A": [[5.491, 0.0, 0.0], [0.0, 7.771, 0.0], [0.0, 0.0, 44.8]], "symbols": "O O O La Ga Ga La O O O O O O La Ga Ga La O O O O O O La Ga Ga La O O O O O O La Ga Ga La O O O O O O La Ga Ga La O O O O O O La Ga Ga La O O O O O O La Ga Ga La O O O Mg Pd Mg Pd Mg Pd Mg Pd Mg Pd Mg Pd Mg Pd Mg Pd Mg Pd Mg Pd Mg Pd Mg Pd Mg Pd Mg Pd Mg Pd Mg Pd Mg Pd Mg Pd", "substrate_atoms": 70, "positions_from_the_learned_potential_A": [[0.7, 3.74, 6.69], [4.39, 7.75, 6.66], [2.87, 5.6, 7.35], [5.37, 1.81, 7.71], [2.89, 7.6, 7.72], [2.33, 3.85, 7.65], [5.31, 5.69, 7.65], [2.82, 2.04, 7.85], [1.48, 4.11, 9.3], [1.22, 7.55, 8.56], [4.17, 4.1, 9.2], [3.91, 7.56, 9.36], [0.02, 1.89, 10.13], [2.7, 5.79, 10.48], [5.46, 0.01, 10.55], [0.03, 3.87, 10.52], [2.81, 2.02, 10.44], [0.1, 5.88, 10.84], [1.47, 3.58, 11.84], [1.56, 0.27, 11.67], [4.26, 3.6, 12.03], [4.26, 0.29, 12.03], [2.8, 5.83, 12.88], [0.12, 1.94, 13.23], [2.75, 0.0, 13.26], [2.75, 3.89, 13.26], [5.37, 5.83, 13.29], [2.7, 1.94, 13.64], [1.23, 4.17, 14.5], [1.23, 7.48, 14.5], [3.97, 4.17, 14.78], [3.97, 7.48, 14.78], [5.44, 1.94, 15.64], [2.62, 5.83, 15.99], [0.0, 0.0, 16.02], [0.0, 3.89, 16.02], [2.87, 1.94, 16.05], [0.05, 5.83, 16.4], [1.52, 3.6, 17.25], [1.52, 0.29, 17.25], [4.26, 3.6, 17.54], [4.26, 0.29, 17.54], [2.8, 5.83, 18.39], [0.12, 1.94, 18.74], [2.75, 0.0, 18.77], [2.75, 3.89, 18.77], [5.37, 5.83, 18.8], [2.7, 1.94, 19.15], [1.35, 4.1, 20.16], [1.19, 7.52, 19.96], [4.08, 4.19, 20.17], [3.94, 7.52, 20.33], [5.43, 1.95, 21.23], [2.67, 5.79, 21.51], [5.48, 0.02, 21.51], [5.43, 3.88, 21.54], [2.77, 1.99, 21.53], [0.05, 5.83, 21.81], [1.24, 3.69, 23.11], [1.57, 0.24, 22.65], [3.92, 3.68, 22.78], [4.29, 0.19, 23.16], [2.78, 5.86, 23.97], [5.48, 1.97, 24.34], [2.64, 7.77, 24.24], [2.8, 3.93, 24.44], [5.47, 5.83, 24.18], [2.82, 1.89, 24.74], [1.01, 7.67, 25.27], [4.54, 3.99, 25.29], [4.66, 0.57, 38.14], [3.74, 3.16, 37.92], [2.83, 1.86, 35.84], [0.09, 1.86, 35.87], [4.66, 0.56, 33.67], [3.75, 3.15, 33.67], [2.83, 1.86, 31.49], [0.09, 1.87, 31.5], [4.64, 0.53, 29.36], [3.71, 3.11, 29.28], [2.77, 1.89, 26.77], [0.04, 1.87, 27.38], [1.0, 3.16, 38.14], [0.08, 5.75, 37.92], [4.66, 4.45, 35.84], [1.92, 4.45, 35.87], [1.0, 3.15, 33.67], [0.09, 5.74, 33.67], [4.65, 4.45, 31.46], [1.92, 4.46, 31.49], [1.02, 3.21, 29.32], [0.08, 5.75, 29.28], [4.53, 4.46, 27.14], [1.77, 4.43, 27.05], [2.83, 5.75, 38.14], [1.91, 0.57, 37.92], [1.0, 7.04, 35.84], [3.75, 7.04, 35.87], [2.83, 5.74, 33.67], [1.92, 0.56, 33.67], [1.01, 7.05, 31.46], [3.74, 7.02, 31.5], [2.81, 5.75, 29.25], [1.93, 0.62, 29.27], [1.07, 7.07, 27.11], [3.82, 7.12, 27.2]], "relaxed_positions_A": [[0.7, 3.74, 6.69], [4.39, 7.75, 6.66], [2.87, 5.6, 7.35], [5.37, 1.81, 7.71], [2.89, 7.6, 7.72], [2.33, 3.85, 7.65], [5.31, 5.69, 7.65], [2.82, 2.04, 7.85], [1.48, 4.11, 9.3], [1.22, 7.55, 8.56], [4.17, 4.1, 9.2], [3.91, 7.56, 9.36], [0.02, 1.89, 10.13], [2.7, 5.79, 10.48], [5.46, 0.01, 10.55], [0.03, 3.87, 10.52], [2.81, 2.02, 10.44], [0.1, 5.88, 10.84], [1.47, 3.58, 11.84], [1.56, 0.27, 11.67], [4.26, 3.6, 12.03], [4.26, 0.29, 12.03], [2.8, 5.83, 12.88], [0.12, 1.94, 13.23], [2.75, 0.0, 13.26], [2.75, 3.89, 13.26], [5.37, 5.83, 13.29], [2.7, 1.94, 13.64], [1.23, 4.17, 14.5], [1.23, 7.48, 14.5], [3.97, 4.17, 14.78], [3.97, 7.48, 14.78], [5.44, 1.94, 15.64], [2.62, 5.83, 15.99], [0.0, 0.0, 16.02], [0.0, 3.89, 16.02], [2.87, 1.94, 16.05], [0.05, 5.83, 16.4], [1.52, 3.6, 17.25], [1.52, 0.29, 17.25], [4.26, 3.6, 17.54], [4.26, 0.29, 17.54], [2.8, 5.83, 18.39], [0.12, 1.94, 18.74], [2.75, 0.0, 18.77], [2.75, 3.89, 18.77], [5.37, 5.83, 18.8], [2.7, 1.94, 19.15], [1.34, 4.12, 20.15], [1.18, 7.51, 19.95], [4.07, 4.2, 20.17], [3.94, 7.51, 20.32], [5.45, 1.95, 21.19], [2.67, 5.8, 21.51], [5.48, 0.02, 21.51], [5.43, 3.88, 21.54], [2.77, 2.0, 21.55], [0.04, 5.83, 21.82], [1.25, 3.67, 23.1], [1.56, 0.26, 22.64], [3.94, 3.66, 22.8], [4.29, 0.23, 23.13], [2.81, 5.89, 23.96], [5.46, 1.99, 24.34], [2.61, 7.78, 24.22], [2.76, 3.96, 24.53], [5.45, 5.82, 24.16], [2.86, 1.83, 24.8], [1.01, 7.65, 25.29], [4.54, 4.0, 25.31], [4.69, 0.52, 38.27], [3.77, 3.11, 38.05], [2.86, 1.81, 35.97], [0.11, 1.81, 36.0], [4.69, 0.51, 33.8], [3.78, 3.1, 33.8], [2.85, 1.81, 31.59], [0.12, 1.82, 31.63], [4.69, 0.5, 29.5], [3.73, 3.07, 29.35], [2.78, 1.85, 26.82], [0.03, 1.8, 27.45], [1.03, 3.11, 38.27], [0.11, 5.7, 38.05], [4.69, 4.4, 35.97], [1.94, 4.4, 36.0], [1.03, 3.1, 33.8], [0.12, 5.69, 33.8], [4.68, 4.4, 31.55], [1.94, 4.4, 31.6], [1.03, 3.14, 29.41], [0.11, 5.7, 29.35], [4.57, 4.41, 27.18], [1.8, 4.36, 27.12], [2.86, 5.7, 38.27], [1.94, 0.52, 38.05], [1.03, 6.99, 35.97], [3.78, 6.99, 36.0], [2.86, 5.69, 33.8], [1.95, 0.51, 33.8], [1.03, 6.99, 31.56], [3.76, 6.98, 31.63], [2.83, 5.68, 29.37], [1.97, 0.56, 29.33], [1.1, 7.01, 27.13], [3.83, 7.09, 27.36]], "largest_force_eV_per_A": 0.046}, "notes_on_the_results": {"warnings": ["LaGaO₃'s bare levels, and so the dipole, are those of its partly filled plane, and may be far from a real surface's. So may the line-up, where the crystals hardly bond."]}, "run_times": ["structure search with the learned potential PET-MAD and D3 (106 atoms): 239 s on 16 vCPUs (AMD EPYC).", "r²SCAN+rVV10 potentials and edges of a bulk crystal in our DFT code (20 atoms): 6 s on 16 vCPUs (AMD EPYC).", "HSE06 band edges of a bulk crystal in our DFT code (20 atoms): 12 s on 60 vCPUs (AMD EPYC).", "r²SCAN+rVV10 relaxation of a slab in our DFT code, 5 runs (36 to 106 atoms): 46 to 555 s each on 16 vCPUs (AMD EPYC).", "r²SCAN+rVV10 single point of a slab in our DFT code, 5 runs (36 to 106 atoms): 31 to 317 s each on 16 vCPUs (AMD EPYC, Intel Xeon)."]}